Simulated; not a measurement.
{"material": "Pbcm PbO(100) on P6₃/mmc BaNiO₃(10-10)", "family": "junctions of semiconductors and insulators", "design": {"substrate": "BaNiO3", "film": "PbO", "fit": 1}, "method": "One abrupt interface between two stoichiometric slabs in vacuum, at 0 K, with the film strained to the substrate. Indices are on the axes of each space group's standard setting. Each crystal was relaxed beforehand in r²SCAN+rVV10 in VASP. The learned potential PET-MAD ranked its faces and endings, and with D3 chose the arrangement, and but for magnetic metals and some other magnets set the film's thinning and inner displacements and each slab's far face, which DFT holds as they are. r²SCAN+rVV10 in our DFT code (PAW, 480 eV, dipole correction) relaxed up to 6 Å on each side of the interface, and the same atoms of each slab alone, for up to three pairs of endings. The values are those of the pair with the highest work of separation less the cost of its two cuts, which is the potential's less what the bare slabs gain in DFT. Band edges are those of the unstrained bulk crystals in HSE06, plus any spin–orbit shift from r²SCAN in VASP, lined up by the atoms' potentials in each slab's middle, and followed to the interface along any field there.", "check_against_measurements": {"summary": "The valence offsets were compared with published measurements on 103 pairs, whatever face was measured, and the conduction offsets on 40, many of them derived from measured gaps. They were 0.91 and 0.93 eV off (root mean square). Half of the valence offsets were within 0.38 eV, but 19 missed by over 1 eV, and the worst by 3.9 eV. Sorted afterwards, those with a face that is said to be made neutral by a partly filled plane, or with a warning of a field, did no better than predicting no change, and those with a gap of over 6 eV were about 1.2 eV off. The work and the dipole are unchecked. About a fifth of the library was added after this comparison: most of its magnets, ordered alloys and semimetals, every crystal of over 24 atoms, and those with Pr, Nd or a noble gas.", "properties": {"valence offset": {"bar": "missed, with a mean error in a change of 0.92 eV, against a bar of 0.35 and 1.76 for predicting no change", "least_change_taken_as_resolved": "0.95 eV"}, "conduction offset": {"bar": "missed, with a mean error in a change of 0.70 eV, against a bar of 0.35 and 1.42 for predicting no change", "least_change_taken_as_resolved": "0.95 eV"}}}, "warnings": ["Nothing tests how far the two crystals would react in time, or whether this interface could be grown. Other faces, endings or oxygen contents can give very different values."], "substrate": {"formula": "BaNiO3", "space_group": "P6_3/mmc", "lattice_lengths_A": [5.616, 5.616, 4.764], "face": "(10-10)", "cells_in_the_ending": 1, "outer_planes_before_relaxing": "BaO, O₂ at 0.9 Å, Ni₂ at 1.6 Å, O₂ at 2.3 Å", "on_the_relaxed_bare_face": "each element's outermost atom lies at a depth of 0.0 Å for O, 0.0 Å for Ba and 1.4 Å for Ni", "hse06_gap_eV": 3.2, "r2scan_rvv10_gap_without_spin_orbit_coupling_eV": 1.62, "spin_orbit_coupling_included": true, "bare_ionisation_energy_eV": 5.3, "bare_electron_affinity_eV": 2.1}, "film": {"formula": "PbO", "space_group": "Pbcm", "lattice_lengths_A": [5.915, 5.502, 4.724], "face": "(100)", "cells_in_the_ending": 1, "outer_planes_before_relaxing": "Pb₂, O₂ at 0.6 Å, O₂ at 2.2 Å, Pb₂ at 2.7 Å", "on_the_relaxed_bare_face": "each element's outermost atom lies at a depth of 0.0 Å for Pb and 0.6 Å for O", "note": "The lattice lengths are the unstrained crystal's, and the bare levels the strained film's.", "hse06_gap_eV": 2.9, "r2scan_rvv10_gap_without_spin_orbit_coupling_eV": 2.45, "spin_orbit_coupling_included": true, "bare_ionisation_energy_eV": 5.45, "bare_electron_affinity_eV": 2.56}, "fit": "1 cell of PbO(100) on 1 of BaNiO₃(10-10), with [001] along [0001], in 26.7 Å² and 82 atoms; the film is strained by +2.1% and +0.8% in the plane and −0.3% along its normal", "values": {"valence_offset_eV": 0.56, "conduction_offset_eV": 0.27, "work_of_separation_J_per_m2": 0.42, "shortest_distance_across_A": 2.86, "interface_dipole_eV": 0.72, "alignment": "staggered (type II), with the lower conduction edge in BaNiO₃ and the higher valence edge in PbO"}, "standard_errors": {}, "definitions": {"valence_offset_eV": "The film's valence edge less the substrate's.", "conduction_offset_eV": "The film's conduction edge less the substrate's.", "work_of_separation_J_per_m2": "The energy to part the interface into two relaxed slabs, with the film still strained.", "shortest_distance_across_A": "The shortest distance between an atom of the substrate and one of the film.", "interface_dipole_eV": "How far joining raises the film's levels against the substrate's, from where a common vacuum level puts them."}, "search": ["the learned potential PET-MAD, with D3's dispersion, relaxed 32 placings, and has a work of separation of 0.43 J/m² for this one", "BaNiO₃ ends, before relaxing and in one cell of its face, in BaO, O₂ at 0.9 Å, Ni₂ at 1.6 Å, O₂ at 2.3 Å", "PbO ends, before relaxing and in one cell of its face, in Pb₂, O₂ at 0.6 Å, O₂ at 2.2 Å, Pb₂ at 2.7 Å"], "other_endings": [], "bonding": "shortest distance across 2.86 Å (Pb–O, the film's atom first); contacts within 1.17 times their covalent radii and 0.7 Å of both atoms' shortest: Pb–Ba 7.5 per nm² at 3.70–3.80 Å", "structure": {"cell_A": [[4.764, 0.0, 0.0], [0.0, 5.616, 0.0], [0.0, 0.0, 60.48]], "symbols": "Ba O O O Ni Ni O O O Ba Ba O O O Ni Ni O O O Ba Ba O O O Ni Ni O O O Ba Ba O O O Ni Ni O O O Ba Ba O O O Ni Ni O O O Ba Pb Pb O O O O Pb Pb Pb Pb O O O O Pb Pb Pb Pb O O O O Pb Pb Pb Pb O O O O Pb Pb", "substrate_atoms": 50, "positions_from_the_learned_potential_A": [[3.57, 2.81, 7.41], [3.57, 0.0, 7.4], [1.19, 4.34, 8.13], [1.19, 1.27, 8.13], [2.38, 0.0, 8.81], [0.01, 0.0, 8.81], [3.58, 1.26, 9.54], [3.58, 4.36, 9.54], [1.2, 0.0, 10.28], [1.19, 2.81, 10.52], [3.57, 5.62, 12.11], [3.57, 2.81, 12.29], [1.19, 1.56, 13.01], [1.19, 4.06, 13.01], [2.38, 2.81, 13.73], [0.0, 2.81, 13.73], [3.57, 4.06, 14.46], [3.57, 1.56, 14.46], [1.19, 2.81, 15.18], [1.19, 0.0, 15.36], [3.57, 2.81, 16.98], [3.57, 5.62, 17.16], [1.19, 4.37, 17.88], [1.19, 1.25, 17.88], [2.38, 5.62, 18.6], [0.0, 5.62, 18.6], [3.57, 1.25, 19.32], [3.57, 4.37, 19.32], [1.19, 5.62, 20.04], [1.19, 2.81, 20.22], [3.57, 5.62, 21.84], [3.57, 2.81, 22.02], [1.19, 1.56, 22.74], [1.19, 4.06, 22.74], [2.38, 2.81, 23.46], [0.0, 2.81, 23.46], [3.57, 4.06, 24.18], [3.57, 1.56, 24.18], [1.19, 2.81, 24.9], [1.2, 5.62, 25.11], [3.6, 2.81, 26.68], [3.55, 5.61, 26.94], [1.16, 4.36, 27.66], [1.16, 1.25, 27.65], [2.36, 0.0, 28.39], [4.73, 0.0, 28.4], [3.55, 1.27, 29.09], [3.55, 4.35, 29.09], [1.16, 0.01, 29.82], [1.24, 2.8, 29.77], [3.73, 5.14, 53.08], [1.34, 2.51, 53.08], [3.72, 2.96, 52.52], [1.35, 4.7, 52.52], [1.34, 1.89, 50.95], [3.72, 0.15, 50.94], [1.35, 5.32, 50.39], [3.73, 2.34, 50.38], [3.72, 5.16, 47.18], [1.34, 2.54, 47.18], [3.72, 2.98, 46.61], [1.34, 4.72, 46.61], [1.34, 1.91, 45.04], [3.72, 0.17, 45.04], [1.34, 5.34, 44.47], [3.72, 2.35, 44.47], [3.72, 5.16, 41.28], [1.34, 2.54, 41.29], [3.72, 2.98, 40.71], [1.34, 4.72, 40.71], [1.34, 1.91, 39.15], [3.72, 0.17, 39.14], [1.34, 5.34, 38.57], [3.72, 2.35, 38.57], [3.71, 5.05, 35.37], [1.33, 2.4, 35.32], [3.77, 2.86, 34.78], [1.38, 4.59, 34.86], [1.39, 1.82, 33.13], [3.78, 0.08, 33.25], [1.34, 5.21, 32.64], [3.71, 2.23, 32.66]], "relaxed_positions_A": [[3.57, 2.81, 7.41], [3.57, 0.0, 7.4], [1.19, 4.34, 8.13], [1.19, 1.27, 8.13], [2.38, 0.0, 8.81], [0.01, 0.0, 8.81], [3.58, 1.26, 9.54], [3.58, 4.36, 9.54], [1.2, 0.0, 10.28], [1.19, 2.81, 10.52], [3.57, 5.62, 12.11], [3.57, 2.81, 12.29], [1.19, 1.56, 13.01], [1.19, 4.06, 13.01], [2.38, 2.81, 13.73], [0.0, 2.81, 13.73], [3.57, 4.06, 14.46], [3.57, 1.56, 14.46], [1.19, 2.81, 15.18], [1.19, 0.0, 15.36], [3.57, 2.81, 16.98], [3.57, 5.62, 17.16], [1.19, 4.37, 17.88], [1.19, 1.25, 17.88], [2.38, 5.62, 18.6], [0.0, 5.62, 18.6], [3.57, 1.25, 19.32], [3.57, 4.37, 19.32], [1.19, 5.62, 20.04], [1.19, 2.81, 20.22], [3.57, 5.62, 21.84], [3.57, 2.81, 22.02], [1.19, 1.56, 22.74], [1.19, 4.06, 22.74], [2.38, 2.81, 23.46], [0.0, 2.81, 23.46], [3.57, 4.06, 24.18], [3.57, 1.56, 24.18], [1.19, 2.81, 24.9], [1.2, 5.62, 25.1], [3.59, 2.81, 26.68], [3.54, 5.62, 26.91], [1.16, 4.37, 27.64], [1.16, 1.25, 27.63], [2.36, 0.01, 28.36], [4.73, 0.01, 28.37], [3.54, 1.27, 29.06], [3.54, 4.36, 29.06], [1.16, 0.01, 29.78], [1.24, 2.8, 29.77], [3.71, 5.1, 52.99], [1.32, 2.46, 52.99], [3.7, 2.91, 52.43], [1.32, 4.65, 52.43], [1.32, 1.84, 50.85], [3.7, 0.1, 50.85], [1.33, 5.27, 50.29], [3.71, 2.29, 50.29], [3.7, 5.11, 47.08], [1.32, 2.49, 47.09], [3.7, 2.93, 46.51], [1.31, 4.67, 46.51], [1.32, 1.86, 44.95], [3.7, 0.12, 44.94], [1.32, 5.3, 44.37], [3.7, 2.3, 44.37], [3.7, 5.11, 41.19], [1.32, 2.49, 41.19], [3.7, 2.93, 40.62], [1.31, 4.67, 40.62], [1.32, 1.86, 39.05], [3.7, 0.12, 39.05], [1.32, 5.3, 38.48], [3.7, 2.3, 38.48], [3.7, 5.03, 35.33], [1.32, 2.39, 35.26], [3.77, 2.84, 34.71], [1.39, 4.57, 34.8], [1.39, 1.79, 33.07], [3.77, 0.07, 33.2], [1.31, 5.19, 32.6], [3.69, 2.2, 32.6]], "largest_force_eV_per_A": 0.059}, "run_times": ["structure search with the learned potential PET-MAD and D3 (82 atoms): 208 s on 16 vCPUs (AMD EPYC).", "r²SCAN+rVV10 potentials and edges of a bulk crystal in our DFT code, 2 runs (8 to 10 atoms): 3 to 5 s each on 16 vCPUs (AMD EPYC).", "HSE06 band edges of a bulk crystal in our DFT code, 2 runs (8 to 10 atoms): 5 to 9 s each on 16 vCPUs (AMD EPYC).", "r²SCAN+rVV10 relaxation of a slab in our DFT code, 3 runs (32 to 82 atoms): 32 to 363 s each on 16 vCPUs (AMD EPYC, Intel Xeon).", "r²SCAN+rVV10 single point of a slab in our DFT code, 3 runs (32 to 82 atoms): 18 to 111 s each on 16 vCPUs (AMD EPYC)."]}